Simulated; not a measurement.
{"formula": "LaAs3O9", "space_group": "Cmcm", "property": "band gap", "method": {"name": "HSE06, without phonons or spin–orbit coupling, but for the values that name the coupling", "program": "dft", "known_error": "In our tests on 150 semiconductors to which it gave 1 to 4 eV, HSE06 missed the measured gap by 0.3 eV on average, and was up to about 1 eV too narrow in ionic ones."}, "structure": {"cell": {"a": 6.098, "b": 8.327, "c": 11.344}, "sites": [["La", "4c", 0, 0.2527, 0.25], ["As", "4a", 0, 0, 0], ["As", "8f", 0, 0.3845, 0.59], ["O", "4c", 0, 0.566, 0.25], ["O", "8f", 0, 0.1744, 0.6108], ["O", "8f", 0, 0.3956, 0.0694], ["O", "16h", 0.1968, 0.1021, 0.0953]], "relaxed_in": "r²SCAN", "starting_structure": "a guess, made by putting other elements into another crystal's structure, and relaxing or resizing it with learned potentials"}, "values": {"band_gap_eV": 2.95, "gap_type": "direct", "valence_top_at": "Γ", "conduction_bottom_at": "Γ", "least_direct_gap_eV": 2.95, "band_gap_with_spin_orbit_eV": 2.95}, "ground_state": {"method": "r²SCAN", "program": "dft", "energy_above_hull_meV_per_atom": 89, "band_gap_eV": 1.8, "magnetic_order": "none"}, "notes_on_the_results": {"notes": ["Spin–orbit coupling doesn't change the gap in r²SCAN on this structure, and so is taken not to change HSE06's.", "The remaining notes are on the crystal's structure and ground state.", "Another structure of this formula, one built by analogy with a form of LaP₃O₉, in space group C222_1, lies 58 meV per atom below the crystal."]}, "run_times": {"this_property": ["HSE06 single point with band energies (26 atoms, 30 k-points, bands at 1 k-point): 32 s on 16 vCPUs (Intel Xeon).", "r²SCAN+SOC single point with band energies (26 atoms, 30 k-points, with a search for the band edges over many further k-points): 44 s on 16 vCPUs (Intel Xeon).", "Together these used 20 vCPU-minutes.", "Of these, the runs added for a study of the band edges with spin–orbit coupling (methods run: r²SCAN+SOC) used 12 vCPU-minutes.", "A calculation may also rest on runs that weren't added for it."]}}